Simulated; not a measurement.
{"series": "Paramagnetic pairs with B on a site of Ge in germanium, at the charge 0", "what_changes": "its partner (a small v is a vacancy)", "about": "These values are gathered from the members' own records, and the series may have further members that aren't given here. A pair of members is compared in the methods that have both. The methods disagree on it if two put it in opposite orders, each by more than any stated margin, and it's otherwise too close to tell if one is within that margin. Signs are counted likewise. A percentage is null where the mean size is within the margin. Agreement between methods doesn't show that they're right.", "quantities": [{"quantity": "the principal hyperfine coupling of ⁷³Ge, for the shell and along the axis where it's largest in HSE06, in MHz", "methods_and_checks": ["These are calculated by DFT in VASP, in HSE06, a dielectric-dependent PBE0, r²SCAN and PBEsol, all at HSE06's static structure, with no spin–orbit coupling. Even in the hybrids, a small isotropic part can be off by tens of per cent or more for that reason, as each record's tests on radicals show. Each cell has one k-point. For the same spin density a coupling goes as 1/S. Against measured couplings, HSE06's median error in size was 7% for nuclei other than transition-metal guests' own, which passed our check, and 39% for those, which missed it: d³ and d⁵ ions were too small, and the d⁷ and d⁸ ions of Co, Ni and Cu too large."], "members": [{"member": "S_Ge, S = 1/2", "note": "In PBEsol this coupling differs between the one k-point and a mesh by 15% of the larger.", "HSE06": -227.0, "DD-PBE0": -179.0, "r²SCAN": -217.0, "PBEsol": -101.0}, {"member": "v_Ge, S = 1/2", "note": "its one k-point may be rough. In PBEsol this coupling differs between the one k-point and a mesh by 52% of the larger.", "HSE06": -218.0, "DD-PBE0": -187.0, "r²SCAN": -206.0, "PBEsol": -161.0}], "agreement": {"margin": 1.0, "all methods": {"on_each_member's_sign": {"agree": 2, "disagree": 0}, "on_each_pair's_order": {"agree": 0, "disagree": 1}}, "DD-PBE0 against HSE06": {"on_each_member's_sign": {"agree": 2, "disagree": 0}, "on_each_pair's_order": {"agree": 0, "disagree": 1}, "mean_difference": 39.5, "mean_absolute_difference_as_percent_of_the_mean_size": 17.8, "mean_absolute_difference_in_changes_between_members_as_percent_of_their_mean_size": 188.9}, "r²SCAN against HSE06": {"on_each_member's_sign": {"agree": 2, "disagree": 0}, "on_each_pair's_order": {"agree": 1, "disagree": 0}, "mean_difference": 11.0, "mean_absolute_difference_as_percent_of_the_mean_size": 4.9, "mean_absolute_difference_in_changes_between_members_as_percent_of_their_mean_size": 22.2}, "PBEsol against HSE06": {"on_each_member's_sign": {"agree": 2, "disagree": 0}, "on_each_pair's_order": {"agree": 0, "disagree": 1}, "mean_difference": 91.5, "mean_absolute_difference_as_percent_of_the_mean_size": 41.1, "mean_absolute_difference_in_changes_between_members_as_percent_of_their_mean_size": 766.7}}}]}